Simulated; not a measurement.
{"reaction": "Co(CO)3 + HI → CoHI(CO)3", "what": "Oxidative addition in the gas: the metal inserts into the I–H bond of HI.", "about": "One reaction of two uncharged molecules in the gas. The first is a precursor for atomic layer or chemical vapour deposition, a fragment of one or the product of its earlier exchanges, and the other a co-reactant, etchant, by-product or radical that it may meet. Such reactions run where doses overlap, and are only analogues of those on a surface. The reaction was listed by rule, so the same pair may react faster in another way, and its molecules may never have been made. Each is taken as a monomer, though some, such as BH3 and many of Al's, dimerise. Formulas show which atoms are joined, and no multiple bonds.", "method": {"program": "PySCF 2.15.1, in Gaussian basis sets with density fitting. Elements beyond Kr have scalar-relativistic core potentials, and lighter ones no relativity.", "search": "The learned potential OrbMol-v2 searched each molecule's shapes, conformers and spins. It sought the path from random guesses with the bonds half made, and by drawing the free molecules together, and followed each saddle down on both sides. Isomers of one complex are taken to interconvert freely.", "structures": "The lowest few forms of each molecule and the lowest path's saddles were relaxed in ωB97X-D3(BJ), in def2-TZVP with def2-SVP on C and H. So were that path's intermediates, and the reactants' complex and the deepest one where the potential binds them by over 34 kJ/mol, in one whole spin. That functional also gave the harmonic vibrations (by finite differences), the dipoles, the Mayer bond orders and the Hirshfeld charges, whose free atoms are spherical, spin-restricted Hartree–Fock ones.", "energies": "Single points on those structures in def2-TZVPD, with no counterpoise correction. ωB97M-V is the main method, and each molecule has the spin that is lowest in it. Open shells are unrestricted, and so is a singlet saddle, pair's complex or molecule with a partly filled d shell, where ωB97X-D3(BJ) finds that lower. Those states were tested for stability only in that functional, from which the others start. The d⁰ molecules of Cr, Ru and Os were tested too, unless a doubt says otherwise, but are taken as open shells only where all four functionals prefer that by 8 kJ/mol or more, since exact exchange favours it. Other singlet molecules are restricted and untested. r²SCAN has no exact exchange, and usually puts barriers too low. Spin–orbit coupling is left out, but for the levels of free O, OH and halogen atoms, which are from separate first-order PBE0 runs in our DFT code.", "CCSD(T)": "On restricted Hartree–Fock orbitals with a frozen core, in def2-TZVPP, plus MP2's change on going to def2-QZVPP. It isn't extrapolated to a complete basis. Transition metals' outer s and p shells, and the d shells of Ga to Br and In to I, are correlated in these valence bases with no counterpoise correction, which overbinds their saddles and complexes (by up to 26 kJ/mol, or 39%, in a few tests in MP2).", "thermal_terms": "Ideal gases at 1 bar, of rigid rotors with unscaled harmonic vibrations, each in one conformer. The entropy of modes under about 100 cm⁻¹ is damped by Grimme's formula. All the methods share these terms.", "rates": "Transition-state theory from the free reactants over each saddle, with Eckart's tunnelling. That is in series with their meeting, as hard spheres 5 Å across, and with the products' parting, by detailed balance with such a meeting (or for a single product, with its falling apart at kT/h). They're forward rates, in the limit of high pressure, with any complex in a steady state. An error of 10 kJ/mol changes one eightfold at 300 °C. The shared entropies' error can be tenfold too, and isn't in the spread."}, "known_errors": ["Against measurements on small molecules, ωB97M-V missed three of our five marks. Its reaction enthalpies are off by 7 kJ/mol on average (8%) in 27 cases with no transition metal, which passed, and by 20 (24%) in 14 with one, which missed. Its 16 rates of abstraction are off threefold on average, which passed. Its 12 other rates are off twentyfold, and their changes between like cases by 106%, which missed. The worst are its only two of transition metals: Ti(NMe2)4 with NH3 is ten million times too slow, for no known reason, and Fe(CO)4 with H2, which changes spin, 20,000 times too fast. Its 20 activation energies are off by 7 kJ/mol (42%), which missed. In that order CCSD(T), which lacks that Ti case, is off by 6%, 16%, elevenfold, eightfold and 21%. Four more cases have no calculated rate. Nearly all the rates are of silanes and germanes, and none is of Mo, W, Ru, Rh or Ir, nor of an exchange between centres, a silylation, an addition to an oxo or a transfer of O.", "In 47 random cases with a rate, most of them small, a separate search from other random starts gave one over ten times higher in 1 (2%), by 300,000 times, and over ten times lower in 2.", "DFT refines only the potential's lowest saddle for a stage, unless that fails. "], "molecules": {"Co(CO)3": {"spin": "doublet", "charges_e": ["Co +0.06"], "dipole_D": 0.0, "symmetry_number": 6}, "HI": {"spin": "singlet", "reacting_bonds": ["I–H 1.61 Å, order 0.99"], "charges_e": ["I -0.06"], "dipole_D": 0.51, "symmetry_number": 1}, "CoHI(CO)3": {"spin": "doublet", "reacting_bonds": ["Co–I 2.51 Å, order 0.88", "Co–H 1.48 Å, order 0.78"], "charges_e": ["Co -0.01"], "dipole_D": 3.55, "symmetry_number": 1}}, "the_parted_bond_in_the_product": "I–H 3.95 Å, order 0.04", "reaction_enthalpy_at_298_K_kJ_mol": {"ωB97M-V": -104.6, "PW6B95-D3(BJ)": -95.6, "PBE0-D3(BJ)": -96.2, "r²SCAN-D4": -103.3, "CCSD(T)": -121.9, "range": "26.3 kJ/mol, 25% of their mean size", "signs": "agree"}, "of_which_zero_point_kJ_mol": 9.0, "reaction_entropy_at_298_K_J_mol_K": -135.9, "ωB97M-V_reaction_free_energy_at_1_bar_kJ_mol": {"100 °C": -53.4, "200 °C": -39.1, "300 °C": -25.0, "400 °C": -10.8}, "paths": [{"whole_spin": "doublet", "tries": 64, "path": "The lowest found. A lower one may exist.", "stages": [{"saddle_between": "the reactants' complex and the product, by descents in DFT", "imaginary_mode_cm-1": "412i", "enthalpy_over_the_free_reactants_at_298_K_kJ_mol": {"ωB97M-V": -22.4, "PW6B95-D3(BJ)": -25.1, "PBE0-D3(BJ)": -27.0, "r²SCAN-D4": -33.4, "CCSD(T)": -37.0, "range": "14.6 kJ/mol, 50% of their mean size", "signs": "agree"}, "of_which_zero_point_kJ_mol": 2.5, "entropy_at_298_K_J_mol_K": -125.8, "parting": ["I–H 1.62 Å, order 0.91"], "forming": ["Co–I 2.91 Å, order 0.27", "Co–H 2.36 Å, order 0.06"], "charge_on_the_first_reactants_atoms_e": -0.14, "spin_on_them": 0.99, "structure_Å": "Co 0.00 0.00 0.00; C 0.05 1.76 -0.52; O 0.07 2.85 -0.86; C 1.33 -0.79 0.98; O 2.16 -1.29 1.58; C -1.23 -1.10 -0.80; O -2.02 -1.78 -1.28; I -1.72 0.49 2.30; H -0.24 1.11 2.08"}], "lowest_complexes_found": [{"what": "the reactants' complex", "enthalpy_over_the_free_reactants_at_298_K_kJ_mol": {"ωB97M-V": -31.5, "PW6B95-D3(BJ)": -31.4, "PBE0-D3(BJ)": -38.9, "r²SCAN-D4": -53.5, "range": "22.1 kJ/mol, 57% of their mean size", "signs": "agree"}, "entropy_at_298_K_J_mol_K": -117.4, "parting": ["I–H 1.62 Å, order 0.95"], "forming": ["Co–I 2.53 Å, order 0.55", "Co–H 3.35 Å, order 0.00"], "charge_on_the_first_reactants_atoms_e": -0.21, "spin_on_them": 0.97}]}], "rates": {"°C": [100, 200, 300, 400], "log10_rate_constant_cm3_per_molecule_and_s": {"ωB97M-V": [-10.1, -10.5, -10.9, -11.1], "PW6B95-D3(BJ)": [-9.9, -10.3, -10.6, -10.9], "PBE0-D3(BJ)": [-9.8, -10.1, -10.5, -10.7], "r²SCAN-D4": [-9.6, -9.7, -10.0, -10.3], "CCSD(T)": [-9.6, -9.6, -9.8, -10.1], "range": [0.5, 0.9, 1.1, 1.0]}, "ωB97M-V_log10_chance_per_collision": [-0.5, -1.0, -1.4, -1.6], "ωB97M-V_limited_at_300_°C_by": "a saddle", "ωB97M-V_tunnelling_factor_at_the_highest_saddle": [1.0, 1.0, 1.0, 1.0]}, "doubts": ["A single product has to lose its energy in collisions, so at a reactor's low pressure the rate can be far lower, or the product may fall apart in another way.", "Some of these results are doubtful; see the notes after them."], "notes_on_the_results": {"doubts": ["CCSD(T) is unsure for CoHI(CO)3, whose T1 diagnostic is 0.048.", "Its highest saddle lies below the free reactants in electronic energy, where transition-state theory overstates the rate.", "The product's values are for its lowest isomer, whose new ligands are 162° apart. The path may end in a higher isomer that has them side by side, and no way between the two was sought."]}, "run_times": ["search over shapes, conformers and spins, with the learned potential OrbMol-v2, 3 runs (2 to 9 atoms): 7 to 26 s each on 4 vCPUs (AMD EPYC, Intel Xeon).", "ωB97X-D3(BJ) relaxations and vibrations, and single points in four functionals, in PySCF (7 atoms): 1,132 s on 16 vCPUs (AMD EPYC).", "ωB97X-D3(BJ) relaxations and vibrations, and single points in four functionals, in PySCF (2 atoms): 11 s on 4 vCPUs (AMD EPYC).", "ωB97X-D3(BJ) relaxations and vibrations, and single points in four functionals, in PySCF (9 atoms): 3,215 s on 8 vCPUs (AMD EPYC).", "search for a reaction's path, with the learned potential OrbMol-v2 (9 atoms): 151 s on 16 vCPUs (Intel Xeon).", "ωB97X-D3(BJ) single points along a path, and a saddle search from its top, in PySCF (9 atoms): 6,487 s on 8 vCPUs (Intel Xeon).", "ωB97X-D3(BJ) relaxation of a complex, its vibrations, and single points in four functionals, in PySCF (9 atoms): 1,485 s on 8 vCPUs (AMD EPYC).", "CCSD(T) in a triple-zeta basis, and MP2 in that and a quadruple-zeta one, in PySCF, 2 runs (9 atoms): 10,258 to 12,170 s each on 32 vCPUs (AMD EPYC).", "CCSD(T) in a triple-zeta basis, and MP2 in that and a quadruple-zeta one, in PySCF (7 atoms): 3,548 s on 16 vCPUs (AMD EPYC).", "CCSD(T) in a triple-zeta basis, and MP2 in that and a quadruple-zeta one, in PySCF (2 atoms): 5 s on 4 vCPUs (AMD EPYC)."]}